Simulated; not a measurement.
{"formula": "Mo12P7", "space_group": "P-6", "property": "Bader charges", "method": {"name": "r²SCAN, with Bader's analysis of the density", "program": "our DFT code", "known_error": "In our tests on over 100 crystals, our DFT code's and VASP's mean charges of an element differed by 0.01 e in the median, and by about 0.3 e at most, in perchlorates, where our DFT code's match a calculation with all the electrons."}, "notes": ["Sites are numbered by element in the order of the structure's list, and are given only where an element's atoms differ by 0.05 e or more.", "A Bader charge is not an oxidation state: in a salt it's usually smaller, and in an alloy it also counts how the atoms share the space.", "Our own script averages the atoms' charges, and gives any maximum of the density on a bond between two like atoms of a non-metal or metalloid to those atoms.", "Electrons between the atoms, as in an electride, count as an atom's unless the density has a maximum there."], "structure": {"cell": {"a": 9.876, "c": 3.206}, "sites": [["Mo", "3j", 0.0251, 0.2593, 0], ["Mo", "3j", 0.1286, 0.615, 0], ["Mo", "3k", 0.2298, 0.2027, 0.5], ["Mo", "3k", 0.4967, 0.1473, 0.5], ["P", "1a", 0, 0, 0], ["P", "3j", 0.4551, 0.3049, 0], ["P", "3k", 0.1776, 0.4591, 0.5]], "relaxed_in": "r²SCAN", "starting_structure": "a guess, made by putting other elements into another crystal's structure, and relaxing or resizing it with learned potentials"}, "values": {"mean_charges_e": {"Mo": 0.6, "P": -1.04}, "charges_of_unlike_sites_e": {"Mo1": 0.42, "Mo2": 0.68, "Mo3": 0.64, "Mo4": 0.67, "P1": -1.09, "P2": -1.04, "P3": -1.01}, "mean_basin_volumes_Å3": {"Mo": 13.9, "P": 14.8}}, "ground_state": {"method": "r²SCAN", "program": "our DFT code", "energy_above_hull_meV_per_atom": 83, "magnetic_order": "none"}, "run_times": {"this_property": ["Our DFT code, r²SCAN single point with Bader charges (19 atoms, 375 k-points): 30 s on 16 vCPUs (Intel Xeon)."]}}